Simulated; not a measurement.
{"series": "Adsorption of H2S and the thiols, RSH, on β-Si₃N₄(0001) with 6.0 F and 6.0 NH per nm², beyond DFT", "what_changes": "the group R", "about": "These values are gathered from the members' own records, and the series may have further members that aren't given here. A pair of members is compared in the methods that have both. The methods disagree on it if two put it in opposite orders, each by more than any stated margin, and it's otherwise too close to tell if one is within that margin. Signs are counted likewise. A percentage is null where the mean size is within the margin. Agreement between methods doesn't show that they're right.", "quantities": [{"quantity": "adsorption energy, in eV", "methods_and_checks": ["Plane-wave PAW DFT, with one adsorbate in a periodic slab's cell. A learned potential proposed the poses, r²SCAN+rVV10 relaxed the best, and the other functionals took its lowest structure, which they relaxed again on metals and left as it was elsewhere, so another form may be lower in them. Each value is for the lowest structure found in which the adsorbate stays whole, counted from the clean slab and the free adsorbate, and is negative for binding. A member that reacted in every start, or in effect in its lowest structure, is missing. Reactions weren't searched for and no barrier was calculated, so a member with no remark on a lower product may be only metastable too. Members can also differ in their cell, as each one's coverage shows, and unlike surfaces in their slab's thickness and in how fully they're ended. The methods beyond DFT are single points on r²SCAN+rVV10's structures. The RPA takes the whole slab and PBEsol's orbitals, and rSE adds renormalised single excitations. A CCSD(T)-corrected value is RPA+rSE's on the slab, or failing that r²SCAN+rVV10's, plus CCSD(T)'s difference from it on a capped cluster."], "members": [{"member": "H2S", "note": "0.7 per nm²; no bond to the surface; in r²SCAN+rVV10 its class is unchecked against measurements; in CCSD(T) its class is unchecked against measurements", "CCSD(T)-corrected": -0.26, "RPA+rSE": -0.28, "RPA": -0.21, "r²SCAN+rVV10": -0.3, "rev-vdW-DF2": -0.27, "RPBE-D3": -0.28, "HSE06-D3": -0.33, "ωB97M-V": -0.31}, {"member": "EtSH", "note": "0.7 per nm²; hydrogen-bonded; in r²SCAN+rVV10 its class is unchecked against measurements; in CCSD(T) its class is unchecked against measurements", "CCSD(T)-corrected": -0.41, "RPA+rSE": -0.43, "RPA": -0.33, "r²SCAN+rVV10": -0.47, "rev-vdW-DF2": -0.4, "RPBE-D3": -0.43, "HSE06-D3": -0.5, "ωB97M-V": -0.48}], "agreement": {"margin": 0.05, "all methods": {"on_each_member's_sign": {"agree": 2, "disagree": 0}, "on_each_pair's_order": {"agree": 1, "disagree": 0}}, "RPA+rSE against CCSD(T)-corrected": {"on_each_member's_sign": {"agree": 2, "disagree": 0}, "on_each_pair's_order": {"agree": 1, "disagree": 0}, "mean_difference": -0.02, "mean_absolute_difference_as_percent_of_the_mean_size": 6.0, "mean_absolute_difference_in_changes_between_members_as_percent_of_their_mean_size": 0.0}, "RPA against CCSD(T)-corrected": {"on_each_member's_sign": {"agree": 2, "disagree": 0}, "on_each_pair's_order": {"agree": 1, "disagree": 0}, "mean_difference": 0.065, "mean_absolute_difference_as_percent_of_the_mean_size": 19.4, "mean_absolute_difference_in_changes_between_members_as_percent_of_their_mean_size": 20.0}, "r²SCAN+rVV10 against CCSD(T)-corrected": {"on_each_member's_sign": {"agree": 2, "disagree": 0}, "on_each_pair's_order": {"agree": 1, "disagree": 0}, "mean_difference": -0.05, "mean_absolute_difference_as_percent_of_the_mean_size": 14.9, "mean_absolute_difference_in_changes_between_members_as_percent_of_their_mean_size": 13.3}, "rev-vdW-DF2 against CCSD(T)-corrected": {"on_each_member's_sign": {"agree": 2, "disagree": 0}, "on_each_pair's_order": {"agree": 1, "disagree": 0}, "mean_difference": 0.0, "mean_absolute_difference_as_percent_of_the_mean_size": 3.0, "mean_absolute_difference_in_changes_between_members_as_percent_of_their_mean_size": 13.3}, "RPBE-D3 against CCSD(T)-corrected": {"on_each_member's_sign": {"agree": 2, "disagree": 0}, "on_each_pair's_order": {"agree": 1, "disagree": 0}, "mean_difference": -0.02, "mean_absolute_difference_as_percent_of_the_mean_size": 6.0, "mean_absolute_difference_in_changes_between_members_as_percent_of_their_mean_size": 0.0}, "HSE06-D3 against CCSD(T)-corrected": {"on_each_member's_sign": {"agree": 2, "disagree": 0}, "on_each_pair's_order": {"agree": 1, "disagree": 0}, "mean_difference": -0.08, "mean_absolute_difference_as_percent_of_the_mean_size": 23.9, "mean_absolute_difference_in_changes_between_members_as_percent_of_their_mean_size": 13.3}, "ωB97M-V against CCSD(T)-corrected": {"on_each_member's_sign": {"agree": 2, "disagree": 0}, "on_each_pair's_order": {"agree": 1, "disagree": 0}, "mean_difference": -0.06, "mean_absolute_difference_as_percent_of_the_mean_size": 17.9, "mean_absolute_difference_in_changes_between_members_as_percent_of_their_mean_size": 13.3}}}]}